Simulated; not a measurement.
{"material": "Fm-3m Ca(100) on P4/nmm CaHI(001)", "family": "metals on semiconductors and insulators", "design": {"substrate": "CaHI", "film": "Ca", "fit": 1}, "method": "One abrupt interface between two stoichiometric slabs in vacuum, at 0 K, with the film strained to the substrate. Indices are on the axes of each space group's standard setting. Each crystal was relaxed beforehand in r²SCAN+rVV10 in VASP. The learned potential PET-MAD ranked its faces and endings, and with D3 chose the arrangement, and but for magnetic metals and some other magnets set the film's thinning and inner displacements and each slab's far face, which DFT holds as they are. r²SCAN+rVV10 in our DFT code (PAW, 480 eV, dipole correction) relaxed up to 6 Å on each side of the interface, and the same atoms of each slab alone, for up to three pairs of endings. The values are those of the pair with the highest work of separation less the cost of its two cuts, which is the potential's less what the bare slabs gain in DFT. Band edges are those of the unstrained bulk crystals in HSE06, plus any spin–orbit shift from r²SCAN in VASP, lined up by the atoms' potentials in each slab's middle, and followed to the interface along any field there.", "check_against_measurements": {"summary": "The barriers were compared with published measurements on 249 pairs, whatever face was measured and with a pair's two barriers related by its measured gap, and were 0.45 eV off for electrons and 0.53 for holes (root mean square), with the largest misses on wide gaps. Their differences between two substrates under one metal beat predicting none, though for electrons only narrowly without the gaps of over 5 eV, but those between two metals on one substrate didn't: they were 0.44 eV off against 0.38, though 70% of those measured at 0.2 eV or more had the right sign. The works were compared with those of 62 pairs, mostly from liquid drops on ceramics or glass and then raised by 28% (the median by which the solid metals' calculated surface energies exceed their liquids' measured surface tensions), and were 0.76 J/m² too high on average, most of all on nitrides, SiC and diamond, and their differences were worse than predicting none (1.04 against 0.54 J/m²). The dipole is unchecked. Where two metals' barriers were calculated to differ by 0.65 eV or more, the measured difference was typically a third of that, so a ranking of metals is the calculation's, and may not hold in real contacts. The 25 electron barriers that were calculated at 0.6 eV or less, with 1.5 eV or more for holes, were 0.5 eV too low on average. About a fifth of the library was added after this comparison: most of its magnets, ordered alloys and semimetals, every crystal of over 24 atoms, and those with Pr, Nd or a noble gas. Eleven electron barriers with those metals, seven of them Cr's, were then 0.77 eV off, or 0.43 without Cr on BN, which was 2.2 eV too low. Three more were stopped unfinished.", "properties": {"electron barrier": {"bar": "missed, with an error in a change of substrate of 0.63 eV, against a bar of 0.40 and 1.31 for predicting no change", "least_change_taken_as_resolved": "0.65 eV"}, "hole barrier": {"bar": "missed, with an error in a change of substrate of 0.80 eV, against a bar of 0.40 and 1.71 for predicting no change", "least_change_taken_as_resolved": "0.8 eV"}}, "failed": {"a barrier's change between two metals on one substrate": "an error of 0.44 eV, against a bar of 0.40 and 0.38 for predicting no change", "work of separation": "an error in a change of 1.04 J/m², against a bar of 0.45 and 0.54 for predicting no change"}}, "known_limit": "Against measurements of liquid metals on crystals with a gap, this method's works of separation did worse than predicting no change. They are those of ideal, clean faces, and can be many times the measured ones, above all on diamond, SiC and nitrides.", "warnings": ["Nothing tests how far the two crystals would react in time, or whether this interface could be grown. Other faces, endings or oxygen contents can give very different values."], "caution": "Some of these results are doubtful; see the notes after them.", "substrate": {"formula": "CaHI", "space_group": "P4/nmm", "lattice_lengths_A": [4.012, 4.012, 8.758], "face": "(001)", "cells_in_the_ending": 1, "outer_planes_before_relaxing": "I, Ca at 1.6 Å, H₂ at 2.8 Å", "on_the_relaxed_bare_face": "each element's outermost atom lies at a depth of 0.0 Å for I, 1.6 Å for Ca and 2.8 Å for H", "hse06_gap_eV": 3.91, "r2scan_rvv10_gap_without_spin_orbit_coupling_eV": 3.6, "spin_orbit_coupling_included": true, "bare_ionisation_energy_eV": 6.63, "bare_electron_affinity_eV": 2.71}, "film": {"formula": "Ca", "space_group": "Fm-3m", "lattice_lengths_A": [5.555, 5.555, 5.555], "face": "(100)", "cells_in_the_ending": 1, "outer_planes_before_relaxing": "Ca, Ca at 2.8 Å", "note": "The lattice lengths are the unstrained crystal's, and the bare levels the strained film's.", "bare_work_function_eV": 2.83}, "fit": "1 cell of Ca(100) on 1 of CaHI(001), with [01-1] along [100], in 16.1 Å² and 23 atoms; the film is strained by +2.1% and +2.1% in the plane and −3.5% along its normal", "values": {"electron_barrier_eV": 0.18, "hole_barrier_eV": 3.73, "work_of_separation_J_per_m2": 0.24, "shortest_distance_across_A": 3.64, "interface_dipole_eV": -0.07}, "standard_errors": {"electron_barrier_eV": 0.2, "hole_barrier_eV": 0.2, "interface_dipole_eV": 0.2}, "definitions": {"electron_barrier_eV": "The substrate's conduction edge less the Fermi level.", "hole_barrier_eV": "The Fermi level less the substrate's valence edge.", "work_of_separation_J_per_m2": "The energy to part the interface into two relaxed slabs, with the film still strained.", "shortest_distance_across_A": "The shortest distance between an atom of the substrate and one of the film.", "interface_dipole_eV": "How far joining raises the film's levels against the substrate's, from where a common vacuum level puts them.", "standard_errors": "Rough allowances for tied endings, a field in a slab, charge in r²SCAN's bands or a semimetal's gap on the k-mesh. They aren't statistical, and leave out the method's own error."}, "search": ["the learned potential PET-MAD, with D3's dispersion, relaxed 32 placings, and has a work of separation of 0.48 J/m² for this one", "CaHI ends, before relaxing and in one cell of its face, in I, Ca at 1.6 Å, H₂ at 2.8 Å"], "other_endings": [], "bonding": "shortest distance across 3.64 Å (Ca–I, the film's atom first); contacts within 1.17 times their covalent radii and 0.7 Å of both atoms' shortest: Ca–I 12.4 per nm² at 3.64–3.65 Å", "structure": {"cell_A": [[4.012, 0.0, 0.0], [0.0, 4.012, 0.0], [0.0, 0.0, 50.4]], "symbols": "I Ca H H Ca I I Ca H H Ca I I Ca H H Ca I Ca Ca Ca Ca Ca", "substrate_atoms": 18, "positions_from_the_learned_potential_A": [[2.01, 4.01, 6.88], [0.0, 2.0, 8.47], [0.0, 4.01, 9.68], [2.0, 2.01, 9.68], [2.01, 0.0, 10.89], [0.0, 2.01, 12.46], [2.01, 0.0, 15.65], [0.0, 2.01, 17.22], [0.0, 0.0, 18.44], [2.01, 2.01, 18.44], [2.01, 0.0, 19.65], [0.0, 2.01, 21.22], [2.01, 0.0, 24.41], [4.0, 2.01, 25.89], [4.0, 4.01, 27.2], [2.0, 2.01, 27.2], [2.0, 0.0, 28.3], [4.0, 2.0, 30.03], [1.99, 1.97, 43.52], [3.99, 3.98, 40.9], [1.99, 1.98, 38.23], [3.99, 3.99, 35.5], [2.0, 1.98, 32.89]], "relaxed_positions_A": [[2.01, 4.01, 6.88], [0.0, 2.0, 8.47], [0.0, 4.01, 9.68], [2.0, 2.01, 9.68], [2.01, 0.0, 10.89], [0.0, 2.01, 12.46], [2.01, 0.0, 15.65], [0.0, 2.01, 17.22], [0.0, 0.0, 18.44], [2.01, 2.01, 18.44], [2.01, 0.0, 19.65], [0.0, 2.01, 21.22], [2.01, 0.0, 24.41], [4.01, 2.0, 25.95], [4.01, 4.01, 27.17], [2.0, 2.0, 27.18], [2.0, -0.0, 28.34], [4.01, 2.0, 29.97], [1.99, 1.99, 43.59], [3.99, 3.99, 40.97], [1.99, 1.99, 38.29], [4.0, 4.0, 35.62], [1.99, 2.0, 33.02]], "largest_force_eV_per_A": 0.024}, "notes_on_the_results": {"warnings": ["The Fermi level has reached r²SCAN's own conduction band, whose carriers hold it back, so the barriers are less sure. The edges are read just behind the relaxed atoms."]}, "run_times": ["structure search with the learned potential PET-MAD and D3 (23 atoms): 80 s on 16 vCPUs (AMD EPYC).", "r²SCAN+rVV10 potentials and edges of a bulk crystal in our DFT code (6 atoms): 4 s on 16 vCPUs (AMD EPYC).", "HSE06 band edges of a bulk crystal in our DFT code (6 atoms): 10 s on 16 vCPUs (AMD EPYC).", "r²SCAN+rVV10 relaxation of a slab in our DFT code, 2 runs (18 to 23 atoms): 18 to 79 s each on 16 vCPUs (AMD EPYC).", "r²SCAN+rVV10 single point of a slab in our DFT code, 2 runs (18 to 23 atoms): 25 to 26 s each on 16 vCPUs (AMD EPYC, Intel Xeon).", "r²SCAN+rVV10 relaxation of a slab in our DFT code (5 atoms): 14 s on 16 vCPUs (AMD EPYC).", "r²SCAN+rVV10 single point of a slab in our DFT code (5 atoms): 12 s on 16 vCPUs (AMD EPYC)."]}